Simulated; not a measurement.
{"step": "AlH2(N(CH3)3)* → AlH2* + N(CH3)3*", "face": "Ru(0001)", "method": "r²SCAN+rVV10 single points in two plane-wave PAW programs, our DFT code and VASP 6.6.1 (at 600 eV, mostly on its GW or hard potentials, with real-space projectors and from a rough start in RPBE), on a saddle and the minima on its two sides, as rev-vdW-DF2 made them from a learned potential's path. They share the slab of 64 atoms, the k-mesh and the smearing. Both values are without spin, so that they can be compared. rev-vdW-DF2 found no moment at the saddle, though r²SCAN may have a lower, magnetic state. The minima needn't be the lowest states of the reactants and products, and a star marks what is adsorbed. This tests the programs, and says nothing of the functional's own error.", "bonded": {"before": "Al to 3 Ru; H to 1 Ru (×2)", "top": "Al to 3 Ru; H to 1 Ru", "after": "Al to 3 Ru; N to 1 Ru; H to 1 Ru"}, "top_above_the_minimum_before_it_eV": {"our DFT code": 1.551, "VASP": 1.556, "difference": "0.005 eV, 0.3% of their mean size"}, "top_above_the_minimum_after_it_eV": {"our DFT code": 0.592, "VASP": 0.595, "difference": "0.003 eV, 0.5% of their mean size"}, "run_times": ["r²SCAN+rVV10 single point on a slab in our DFT code, with a search for lower electronic states, 3 runs (80 atoms): 171 to 369 s each on 16 vCPUs (AMD EPYC, Intel Xeon)."]}